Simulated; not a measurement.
{"series": "Pairs of an interstitial H with a defect on a site of P in zinc-blende GaP, at the charge -1", "what_changes": "the partner", "about": "These values are gathered from the members' own records, and the series may have further members that aren't given here. A pair of members is compared in the methods that have both. The methods disagree on it if two put it in opposite orders, each by more than any stated margin, and it's otherwise too close to tell if one is within that margin. Signs are counted likewise. A percentage is null where the mean size is within the margin. Agreement between methods doesn't show that they're right.", "quantities": [{"quantity": "the relaxation volume with the Fermi level tied to the valence band's edge, in Å³", "methods_and_checks": ["Plane-wave PAW DFT, from supercells' stresses, with each method on its own lattice. Against measurements, and as a share of their mean size, HSE06 missed the volumes of 12 dopants in Si, Ge, GaAs and diamond by 20% on average, the pressure shifts of 16 levels in Si, Ge, GaAs and InP by 19%, and the traceless dipoles of 6 defects in Si and diamond by 26%, with every clear sign right. Most of those levels' shifts are largely the band's own. No other host was checked, and so no oxide or nitride."], "members": [{"member": "N on a site of P", "HSE06": -19.4, "DD-r²SCAN": -18.6, "r²SCAN": -18.5}, {"member": "a vacancy of P", "HSE06": -10.7, "DD-r²SCAN": -10.7, "r²SCAN": -11.5}], "agreement": {"margin": 0.7, "all methods": {"on_each_member's_sign": {"agree": 2, "disagree": 0}, "on_each_pair's_order": {"agree": 1, "disagree": 0}}, "DD-r²SCAN against HSE06": {"on_each_member's_sign": {"agree": 2, "disagree": 0}, "on_each_pair's_order": {"agree": 1, "disagree": 0}, "mean_difference": 0.4, "mean_absolute_difference_as_percent_of_the_mean_size": 2.7, "mean_absolute_difference_in_changes_between_members_as_percent_of_their_mean_size": 9.2}, "r²SCAN against HSE06": {"on_each_member's_sign": {"agree": 2, "disagree": 0}, "on_each_pair's_order": {"agree": 1, "disagree": 0}, "mean_difference": 0.05, "mean_absolute_difference_as_percent_of_the_mean_size": 5.6, "mean_absolute_difference_in_changes_between_members_as_percent_of_their_mean_size": 19.5}}}]}